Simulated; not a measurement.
{"series": "Reactions of Mo(PhEt)2 in the gas: abstraction at C–H", "what_changes": "the other molecule", "about": "These values are gathered from the members' own records, and the series may have further members that aren't given here. A pair of members is compared in the methods that have both. The methods disagree on it if two put it in opposite orders, each by more than any stated margin, and it's otherwise too close to tell if one is within that margin. Signs are counted likewise. A percentage is null where the mean size is within the margin. Agreement between methods doesn't show that they're right.", "quantities": [{"quantity": "the reaction's enthalpy at 298 K, in kJ/mol", "methods_and_checks": ["Single points in def2-TZVPD in PySCF, on ωB97X-D3(BJ) structures (or in a few cases ωB97X-V's) that the learned potential OrbMol-v2 proposed, with harmonic thermal terms. Each is one reaction of free molecules in the gas, which was listed by rule, and the pair may react faster in another way. Against measurements on small molecules, ωB97M-V missed three of our five marks. Its reaction enthalpies are off by 7 kJ/mol on average (8%) in 27 cases with no transition metal, which passed, and by 20 (24%) in 14 with one, which missed. Its 16 rates of abstraction are off threefold on average, which passed. Its 12 other rates are off twentyfold, and their changes between like cases by 106%, which missed. The worst are its only two of transition metals: Ti(NMe2)4 with NH3 is ten million times too slow, for no known reason, and Fe(CO)4 with H2, which changes spin, 20,000 times too fast. Its 20 activation energies are off by 7 kJ/mol (42%), which missed. In that order CCSD(T), which lacks that Ti case, is off by 6%, 16%, elevenfold, eightfold and 21%. Four more cases have no calculated rate. Nearly all the rates are of silanes and germanes, and none is of Mo, W, Ru, Rh or Ir, nor of an exchange between centres, a silylation, an addition to an oxo or a transfer of O."], "members": [{"member": "Mo(PhEt)2 + CH3 → Mo(cyclo[C(CH2CH2)CHCHCHCHCH])(PhEt) + CH4 (PhEt is ethylbenzene, C8H10)", "ωB97M-V": -15.2, "PW6B95-D3(BJ)": -20.6, "PBE0-D3(BJ)": -17.0, "r²SCAN-D4": -16.9}, {"member": "Mo(PhEt)2 + CH3 → Mo(cyclo[C(CHCH3)CHCHCHCHCH])(PhEt) + CH4 (PhEt is ethylbenzene, C8H10)", "ωB97M-V": -69.9, "PW6B95-D3(BJ)": -82.0, "PBE0-D3(BJ)": -74.0, "r²SCAN-D4": -76.6}, {"member": "Mo(PhEt)2 + H → Mo(cyclo[C(CH2CH2)CHCHCHCHCH])(PhEt) + H2 (PhEt is ethylbenzene, C8H10)", "ωB97M-V": -7.6, "PW6B95-D3(BJ)": -12.3, "PBE0-D3(BJ)": -5.9, "r²SCAN-D4": -25.8}, {"member": "Mo(PhEt)2 + H → Mo(cyclo[C(CHCH3)CHCHCHCHCH])(PhEt) + H2 (PhEt is ethylbenzene, C8H10)", "ωB97M-V": -62.3, "PW6B95-D3(BJ)": -73.7, "PBE0-D3(BJ)": -62.9, "r²SCAN-D4": -85.5}, {"member": "Mo(PhEt)2 + OH → Mo(cyclo[C(CH2CH2)CHCHCHCHCH])(PhEt) + H2O (PhEt is ethylbenzene, C8H10)", "ωB97M-V": -66.1, "PW6B95-D3(BJ)": -67.8, "PBE0-D3(BJ)": -68.7, "r²SCAN-D4": -75.4}, {"member": "Mo(PhEt)2 + OH → Mo(cyclo[C(CHCH3)CHCHCHCHCH])(PhEt) + H2O (PhEt is ethylbenzene, C8H10)", "note": "Its own record has doubts.", "ωB97M-V": -120.8, "PW6B95-D3(BJ)": -129.1, "PBE0-D3(BJ)": -125.7, "r²SCAN-D4": -135.1}], "agreement": {"margin": 4.0, "all methods": {"on_each_member's_sign": {"agree": 6, "disagree": 0}, "on_each_pair's_order": {"agree": 11, "disagree": 3, "too_close_to_tell": 1}}, "PW6B95-D3(BJ) against ωB97M-V": {"on_each_member's_sign": {"agree": 6, "disagree": 0}, "on_each_pair's_order": {"agree": 13, "disagree": 0, "too_close_to_tell": 2}, "mean_difference": -7.27, "mean_absolute_difference_as_percent_of_the_mean_size": 12.8, "mean_absolute_difference_in_changes_between_members_as_percent_of_their_mean_size": 10.2}, "PBE0-D3(BJ) against ωB97M-V": {"on_each_member's_sign": {"agree": 6, "disagree": 0}, "on_each_pair's_order": {"agree": 13, "disagree": 0, "too_close_to_tell": 2}, "mean_difference": -2.05, "mean_absolute_difference_as_percent_of_the_mean_size": 4.6, "mean_absolute_difference_in_changes_between_members_as_percent_of_their_mean_size": 6.0}, "r²SCAN-D4 against ωB97M-V": {"on_each_member's_sign": {"agree": 6, "disagree": 0}, "on_each_pair's_order": {"agree": 11, "disagree": 2, "too_close_to_tell": 2}, "mean_difference": -12.2, "mean_absolute_difference_as_percent_of_the_mean_size": 21.5, "mean_absolute_difference_in_changes_between_members_as_percent_of_their_mean_size": 20.0}}}, {"quantity": "the enthalpy of the fastest path's highest saddle over the free reactants at 298 K, in kJ/mol", "methods_and_checks": ["Single points in def2-TZVPD in PySCF, on ωB97X-D3(BJ) structures (or in a few cases ωB97X-V's) that the learned potential OrbMol-v2 proposed, with harmonic thermal terms. Each is one reaction of free molecules in the gas, which was listed by rule, and the pair may react faster in another way. Against measurements on small molecules, ωB97M-V missed three of our five marks. Its reaction enthalpies are off by 7 kJ/mol on average (8%) in 27 cases with no transition metal, which passed, and by 20 (24%) in 14 with one, which missed. Its 16 rates of abstraction are off threefold on average, which passed. Its 12 other rates are off twentyfold, and their changes between like cases by 106%, which missed. The worst are its only two of transition metals: Ti(NMe2)4 with NH3 is ten million times too slow, for no known reason, and Fe(CO)4 with H2, which changes spin, 20,000 times too fast. Its 20 activation energies are off by 7 kJ/mol (42%), which missed. In that order CCSD(T), which lacks that Ti case, is off by 6%, 16%, elevenfold, eightfold and 21%. Four more cases have no calculated rate. Nearly all the rates are of silanes and germanes, and none is of Mo, W, Ru, Rh or Ir, nor of an exchange between centres, a silylation, an addition to an oxo or a transfer of O."], "members": [{"member": "Mo(PhEt)2 + CH3 → Mo(cyclo[C(CH2CH2)CHCHCHCHCH])(PhEt) + CH4 (PhEt is ethylbenzene, C8H10)", "ωB97M-V": 54.1, "PW6B95-D3(BJ)": 43.7, "PBE0-D3(BJ)": 38.5, "r²SCAN-D4": 38.0}, {"member": "Mo(PhEt)2 + CH3 → Mo(cyclo[C(CHCH3)CHCHCHCHCH])(PhEt) + CH4 (PhEt is ethylbenzene, C8H10)", "ωB97M-V": 42.2, "PW6B95-D3(BJ)": 31.0, "PBE0-D3(BJ)": 27.3, "r²SCAN-D4": 26.1}, {"member": "Mo(PhEt)2 + H → Mo(cyclo[C(CH2CH2)CHCHCHCHCH])(PhEt) + H2 (PhEt is ethylbenzene, C8H10)", "ωB97M-V": 43.1, "PW6B95-D3(BJ)": 33.3, "PBE0-D3(BJ)": 31.2, "r²SCAN-D4": 14.2}, {"member": "Mo(PhEt)2 + H → Mo(cyclo[C(CHCH3)CHCHCHCHCH])(PhEt) + H2 (PhEt is ethylbenzene, C8H10)", "ωB97M-V": 23.2, "PW6B95-D3(BJ)": 11.9, "PBE0-D3(BJ)": 8.8, "r²SCAN-D4": -8.8}, {"member": "Mo(PhEt)2 + OH → Mo(cyclo[C(CHCH3)CHCHCHCHCH])(PhEt) + H2O (PhEt is ethylbenzene, C8H10)", "note": "Its own record has doubts.", "ωB97M-V": -94.2, "PW6B95-D3(BJ)": -81.3, "PBE0-D3(BJ)": -101.0, "r²SCAN-D4": -115.2}], "agreement": {"margin": 4.0, "all methods": {"on_each_member's_sign": {"agree": 4, "disagree": 1}, "on_each_pair's_order": {"agree": 9, "disagree": 0, "too_close_to_tell": 1}}, "PW6B95-D3(BJ) against ωB97M-V": {"on_each_member's_sign": {"agree": 5, "disagree": 0}, "on_each_pair's_order": {"agree": 9, "disagree": 0, "too_close_to_tell": 1}, "mean_difference": -5.96, "mean_absolute_difference_as_percent_of_the_mean_size": 21.7, "mean_absolute_difference_in_changes_between_members_as_percent_of_their_mean_size": 15.7}, "PBE0-D3(BJ) against ωB97M-V": {"on_each_member's_sign": {"agree": 5, "disagree": 0}, "on_each_pair's_order": {"agree": 9, "disagree": 0, "too_close_to_tell": 1}, "mean_difference": -12.7, "mean_absolute_difference_as_percent_of_the_mean_size": 24.8, "mean_absolute_difference_in_changes_between_members_as_percent_of_their_mean_size": 6.5}, "r²SCAN-D4 against ωB97M-V": {"on_each_member's_sign": {"agree": 4, "disagree": 1}, "on_each_pair's_order": {"agree": 9, "disagree": 0, "too_close_to_tell": 1}, "mean_difference": -22.8, "mean_absolute_difference_as_percent_of_the_mean_size": 44.4, "mean_absolute_difference_in_changes_between_members_as_percent_of_their_mean_size": 14.1}}}]}